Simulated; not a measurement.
{"formula": "NbMnB", "space_group": "P-62m", "property": "plasma frequency and Fermi velocity", "method": {"name": "r²SCAN", "program": "The DFT code and BoltzTraP2 26.3.1", "known_error": "In our tests on 28 metals, its plasma frequencies missed the measured ones by 13% in the median and were mostly too high, most of all in the magnets Fe and FeSn, at 1.7 and 2.6 times the measured."}, "notes": ["BoltzTraP2 interpolated the bands from 1056 irreducible k-points. The sums over the Fermi surface are at 300 K, without spin–orbit coupling. The plasma frequency is Drude's, unscreened. All electrons are taken to have one mean free path λ, which isn't calculated. Correlations that make electrons heavier are left out."], "caution": "The crystal's structure or ground state is in some doubt; see the notes after the results.", "structure": {"cell": {"a": 6.11, "c": 3.068}, "sites": [["Nb", "3f", 0.4083, 0, 0], ["Mn", "3g", 0.7541, 0, 0.5], ["B", "1a", 0, 0, 0], ["B", "2d", "1/3", "2/3", 0.5]], "relaxed_in": "r²SCAN", "starting_structure": "a guess, made by putting other elements into another crystal's structure, and relaxing or resizing it with learned potentials"}, "values": {"plasma_frequency_eV": 2.25, "rms_fermi_velocity_1e5_m_per_s": 2.37, "resistivity_times_mean_free_path_1e-16_ohm_m2": 25.0, "lowest_plasma_frequency_eV": 1.95, "highest_plasma_frequency_eV": 2.76, "resistivity_times_mean_free_path_along_best_axis_1e-16_ohm_m2": 15.8, "resistivity_times_mean_free_path_along_worst_axis_1e-16_ohm_m2": 35.3}, "ground_state": {"method": "r²SCAN", "program": "dft", "energy_above_hull_meV_per_atom": 69, "magnetic_order": "none"}, "notes_on_the_results": {"notes": ["The plasma frequency is 1.95 eV in the ab plane and 2.76 along c, with a root mean square of 2.25. On their own k-mesh, these sums have 0.38 states per eV and atom at the Fermi level.", "The resistivity times λ is 35.3 × 10⁻¹⁶ Ω m² in the ab plane and 15.8 along c, with a harmonic mean of 25.0.", "The remaining notes are on the crystal's structure and ground state.", "Learned potentials relaxed some other structures of this formula and put them higher, and DFT didn't calculate them, so one may still be lower."]}, "run_times": {"this_property": ["r²SCAN single point with band energies, 2 runs (9 atoms, 637 k-points): 23 s (bands at 80 k-points) and 38 s (bands at 176 k-points) on 4 vCPUs (Intel Xeon).", "r²SCAN single point with band energies, 5 runs (9 atoms, 637 k-points): from 9 s (bands at 432 k-points) to 46 s (bands at 320 k-points) on 16 vCPUs (Intel Xeon), summing to 1.9 min.", "BoltzTraP2, band interpolation and Boltzmann transport, 4 runs (9 atoms, 6 bands): from 3 s (80 irreducible k-points) to 10 s (1,056 irreducible k-points) on 4 vCPUs (Intel Xeon), summing to 21 s.", "Together these used 36 vCPU-minutes."]}}